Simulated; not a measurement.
{"material": "P6₃/mmc MoSe₂(0001) on R-3m Ge₄As₂Te₇(0001)", "family": "junctions of semiconductors and insulators", "design": {"substrate": "Ge4As2Te7", "film": "MoSe2", "fit": 1}, "method": "One abrupt interface between two stoichiometric slabs in vacuum, at 0 K, with the film strained to the substrate. Indices are on the axes of each space group's standard setting. Each crystal was relaxed beforehand in r²SCAN+rVV10 in VASP. The learned potential PET-MAD ranked its faces and endings, and with D3 chose the arrangement, and but for magnetic metals and some other magnets set the film's thinning and inner displacements and each slab's far face, which DFT holds as they are. r²SCAN+rVV10 in our DFT code (PAW, 480 eV, dipole correction) relaxed up to 6 Å on each side of the interface, and the same atoms of each slab alone, for up to three pairs of endings. The values are those of the pair with the highest work of separation less the cost of its two cuts, which is the potential's. Band edges are those of the unstrained bulk crystals in HSE06, plus any spin–orbit shift, lined up by the atoms' potentials in each slab's middle, and followed to the interface along any field there. The spin–orbit shifts of Ge₄As₂Te₇ are HSE06's own, on that build. They're how far the whole zone's edges move, against the mean potential, when the coupling is turned on. The spin–orbit shifts of MoSe₂ are from r²SCAN in VASP.", "check_against_measurements": {"summary": "The valence offsets were compared with published measurements on 103 pairs, whatever face was measured, and the conduction offsets on 40, many of them derived from measured gaps. They were 0.91 and 0.93 eV off (root mean square). Half of the valence offsets were within 0.38 eV, but 19 missed by over 1 eV, and the worst by 3.9 eV. Sorted afterwards, those with a face that is said to be made neutral by a partly filled plane, or with a warning of a field, did no better than predicting no change, and those with a gap of over 6 eV were about 1.2 eV off. The work and the dipole are unchecked. About a fifth of the library was added after this comparison: most of its magnets, ordered alloys and semimetals, every crystal of over 24 atoms, and those with Pr, Nd or a noble gas.", "properties": {"valence offset": {"bar": "missed, with a mean error in a change of 0.92 eV, against a bar of 0.35 and 1.76 for predicting no change", "least_change_taken_as_resolved": "0.95 eV"}, "conduction offset": {"bar": "missed, with a mean error in a change of 0.70 eV, against a bar of 0.35 and 1.42 for predicting no change", "least_change_taken_as_resolved": "0.95 eV"}}}, "known_limit": "Our DFT code often warns that a k-mesh, which is shifted off Γ, lacks the crystal's symmetry. For 107 bulk crystals with that warning, the HSE06 gaps were within 0.1 eV of VASP's. Its effect on the slabs is untested.", "warnings": ["Nothing tests how far the two crystals would react in time, or whether this interface could be grown. Other faces, endings or oxygen contents can give very different values."], "caution": "Some of these results are doubtful; see the notes after them.", "substrate": {"formula": "Ge4As2Te7", "space_group": "R-3m", "lattice_lengths_A": [4.142, 4.142, 70.963], "face": "(0001)", "cells_in_the_ending": 1, "outer_planes_before_relaxing": "Te, As at 1.5 Å", "on_the_relaxed_bare_face": "each element's outermost atom lies at a depth of 0.0 Å for Te, 1.5 Å for As and 5.0 Å for Ge", "hse06_gap_eV": 0.12, "r2scan_rvv10_gap_without_spin_orbit_coupling_eV": 0.11, "spin_orbit_coupling_included": true, "bare_ionisation_energy_eV": 4.48, "bare_electron_affinity_eV": 4.35}, "film": {"formula": "MoSe2", "space_group": "P6_3/mmc", "lattice_lengths_A": [3.31, 3.31, 13.126], "face": "(0001)", "cells_in_the_ending": 1, "outer_planes_before_relaxing": "Se, Mo at 1.7 Å", "on_the_relaxed_bare_face": "each element's outermost atom lies at a depth of 0.0 Å for Se and 1.7 Å for Mo", "note": "The lattice lengths are the unstrained crystal's, and the bare levels the strained film's.", "hse06_gap_eV": 1.39, "r2scan_rvv10_gap_without_spin_orbit_coupling_eV": 1.0, "spin_orbit_coupling_included": true, "bare_ionisation_energy_eV": 5.19, "bare_electron_affinity_eV": 3.8}, "fit": "12 cells of MoSe₂(0001) on 7 of Ge₄As₂Te₇(0001), with [01-10] along [41-50], in 104.0 Å² and 235 atoms; the film is strained by −4.4% and −4.4% in the plane and +2.7% along its normal", "values": {"valence_offset_eV": -0.66, "conduction_offset_eV": 0.6, "work_of_separation_J_per_m2": 0.29, "shortest_distance_across_A": 3.62, "interface_dipole_eV": 0.05, "alignment": "straddling (type I), with the lower conduction edge in Ge₄As₂Te₇ and the higher valence edge in Ge₄As₂Te₇"}, "standard_errors": {}, "definitions": {"valence_offset_eV": "The film's valence edge less the substrate's.", "conduction_offset_eV": "The film's conduction edge less the substrate's.", "work_of_separation_J_per_m2": "The energy to part the interface into two relaxed slabs, with the film still strained.", "shortest_distance_across_A": "The shortest distance between an atom of the substrate and one of the film.", "interface_dipole_eV": "How far joining raises the film's levels against the substrate's, from where a common vacuum level puts them."}, "search": ["the learned potential PET-MAD, with D3's dispersion, relaxed 32 placings, and has a work of separation of 0.33 J/m² for this one", "Ge₄As₂Te₇ ends, before relaxing and in one cell of its face, in Te, As at 1.5 Å", "MoSe₂ ends, before relaxing and in one cell of its face, in Se, Mo at 1.7 Å"], "other_endings": [], "bonding": "shortest distance across 3.62 Å (Se–Te, the film's atom first); contacts within 1.17 times their covalent radii and 0.7 Å of both atoms' shortest: none", "structure": {"cell_A": [[-2.071, 10.762, 0.0], [-8.285, -7.175, 0.0], [0.0, 0.0, 61.44]], "symbols": "Te As Te Ge Te Ge Te Ge Te Ge Te As Te Te As Te Ge Te Ge Te Ge Te Ge Te As Te Te As Te Ge Te Ge Te Ge Te Ge Te As Te Te As Te Ge Te Ge Te Ge Te Ge Te As Te Te As Te Ge Te Ge Te Ge Te Ge Te As Te Te As Te Ge Te Ge Te Ge Te Ge Te As Te Te As Te Ge Te Ge Te Ge Te Ge Te As Te Se Mo Se Se Mo Se Se Mo Se Se Mo Se Se Mo Se Se Mo Se Se Mo Se Se Mo Se Se Mo Se Se Mo Se Se Mo Se Se Mo Se Se Mo Se Se Mo Se Se Mo Se Se Mo Se Se Mo Se Se Mo Se Se Mo Se Se Mo Se Se Mo Se Se Mo Se Se Mo Se Se Mo Se Se Mo Se Se Mo Se Se Mo Se Se Mo Se Se Mo Se Se Mo Se Se Mo Se Se Mo Se Se Mo Se Se Mo Se Se Mo Se Se Mo Se Se Mo Se Se Mo Se Se Mo Se Se Mo Se Se Mo Se Se Mo Se Se Mo Se Se Mo Se Se Mo Se Se Mo Se Se Mo Se Se Mo Se", "substrate_atoms": 91, "positions_from_the_learned_potential_A": [[-4.14, 7.18, 6.85], [-6.21, -1.2, 8.38], [-4.14, -2.39, 10.22], [-6.21, -3.59, 11.89], [-6.21, -1.2, 13.68], [-4.14, -2.39, 15.39], [-6.21, -3.59, 17.15], [-6.21, -1.2, 18.91], [-4.14, -2.39, 20.63], [-4.14, -0.0, 22.42], [-6.22, -1.19, 24.1], [-4.14, -2.38, 25.93], [-8.27, 0.01, 27.47], [-4.14, 0.0, 6.85], [-8.28, 2.39, 8.38], [-6.21, 1.2, 10.22], [-8.28, 0.0, 11.89], [-8.28, 2.39, 13.68], [-6.21, 1.2, 15.39], [-8.28, 0.0, 17.15], [-8.28, 2.39, 18.91], [-6.21, 1.2, 20.63], [-6.21, 3.59, 22.42], [-8.28, 2.4, 24.09], [-6.23, 1.19, 25.94], [-8.29, -7.17, 27.47], [-10.35, 3.59, 6.85], [-4.14, 2.39, 8.38], [-2.07, 1.2, 10.22], [-4.14, 0.0, 11.89], [-4.14, 2.39, 13.68], [-2.07, 1.2, 15.39], [-4.14, 0.0, 17.15], [-4.14, 2.39, 18.91], [-2.07, 1.2, 20.63], [-2.07, 3.59, 22.42], [-4.14, 2.4, 24.09], [-2.07, 1.21, 25.93], [-6.25, 3.6, 27.46], [-2.07, 3.59, 6.85], [-6.21, 5.98, 8.38], [-4.14, 4.78, 10.22], [-6.21, 3.59, 11.89], [-6.21, 5.98, 13.68], [-4.14, 4.78, 15.39], [-6.21, 3.59, 17.15], [-6.21, 5.98, 18.91], [-4.14, 4.78, 20.63], [-4.14, 7.17, 22.42], [-6.21, 5.98, 24.09], [-4.15, 4.78, 25.93], [-6.23, -3.58, 27.47], [-6.21, 3.59, 6.85], [-8.28, -4.78, 8.38], [-8.28, 4.78, 10.22], [-10.36, 3.59, 11.89], [-8.28, -4.78, 13.68], [-8.28, 4.78, 15.39], [0.0, 0.0, 17.15], [-8.28, -4.78, 18.91], [-8.28, 4.78, 20.63], [-6.21, -3.59, 22.42], [-8.29, -4.77, 24.08], [-8.29, 4.78, 25.93], [-2.08, 3.56, 27.46], [-6.21, -3.59, 6.85], [-2.07, 5.98, 8.38], [-8.28, -2.39, 10.22], [-2.07, 3.59, 11.89], [-2.07, 5.98, 13.68], [-8.28, -2.39, 15.39], [-2.07, 3.59, 17.15], [-2.07, 5.98, 18.91], [-8.28, -2.39, 20.63], [-8.28, -0.0, 22.42], [-2.08, 5.98, 24.09], [-8.27, -2.41, 25.94], [-4.14, 7.21, 27.46], [-8.28, 0.0, 6.85], [-2.07, -1.2, 8.38], [-2.07, 8.37, 10.22], [-4.14, 7.17, 11.89], [-2.07, -1.2, 13.68], [-2.07, 8.37, 15.39], [-4.14, 7.17, 17.15], [-2.07, -1.2, 18.91], [-2.07, 8.37, 20.63], [-0.0, -0.0, 22.42], [-2.07, -1.21, 24.09], [-2.08, 8.38, 25.93], [-4.15, -0.0, 27.47], [-2.58, 6.04, 54.59], [-9.49, 0.06, 52.88], [-2.59, 6.04, 51.18], [-9.49, 0.07, 47.86], [-2.59, 6.05, 46.15], [-9.49, 0.07, 44.45], [-2.58, 6.05, 41.12], [-9.49, 0.07, 39.41], [-2.59, 6.05, 37.7], [-9.48, 0.08, 34.39], [-2.58, 6.05, 32.71], [-9.5, 0.06, 30.99], [-6.73, 2.46, 54.59], [-5.35, 3.65, 52.88], [-6.73, 2.45, 51.18], [-5.35, 3.65, 47.86], [-6.73, 2.46, 46.15], [-5.35, 3.65, 44.45], [-6.73, 2.46, 41.12], [-5.35, 3.65, 39.41], [-6.73, 2.46, 37.7], [-5.34, 3.64, 34.4], [-6.72, 2.45, 32.68], [-5.32, 3.66, 31.0], [-3.62, 3.05, 54.59], [-2.24, 4.25, 52.88], [-3.62, 3.05, 51.18], [-2.24, 4.25, 47.86], [-3.62, 3.06, 46.15], [-2.24, 4.25, 44.45], [-3.62, 3.06, 41.12], [-2.24, 4.25, 39.41], [-3.62, 3.06, 37.7], [-2.23, 4.25, 34.4], [-3.61, 3.05, 32.7], [-2.24, 4.27, 31.01], [-8.8, -3.52, 54.59], [-7.42, -2.33, 52.88], [-8.8, -3.52, 51.18], [-7.42, -2.33, 47.86], [-8.8, -3.52, 46.15], [-7.42, -2.33, 44.45], [-8.8, -3.52, 41.12], [-7.42, -2.33, 39.41], [-8.8, -3.52, 37.7], [-7.41, -2.32, 34.38], [-8.79, -3.52, 32.69], [-7.42, -2.32, 30.97], [-7.76, -0.53, 54.59], [-6.38, 0.66, 52.88], [-7.76, -0.54, 51.18], [-6.38, 0.66, 47.86], [-7.76, -0.53, 46.15], [-6.38, 0.66, 44.45], [-7.76, -0.53, 41.12], [-6.38, 0.66, 39.41], [-7.76, -0.53, 37.7], [-6.37, 0.66, 34.38], [-7.76, -0.53, 32.68], [-6.38, 0.67, 30.97], [-4.65, 0.06, 54.59], [-3.28, 1.26, 52.88], [-4.66, 0.06, 51.18], [-3.28, 1.26, 47.86], [-4.66, 0.07, 46.15], [-3.28, 1.26, 44.45], [-4.66, 0.07, 41.12], [-3.28, 1.26, 39.41], [-4.66, 0.07, 37.7], [-3.27, 1.25, 34.38], [-4.65, 0.06, 32.67], [-3.26, 1.27, 30.98], [-1.55, 0.66, 54.59], [-8.45, -5.32, 52.88], [-1.55, 0.66, 51.18], [-8.45, -5.32, 47.86], [-1.55, 0.66, 46.15], [-8.45, -5.32, 44.45], [-1.55, 0.66, 41.12], [-8.45, -5.31, 39.41], [-1.55, 0.66, 37.7], [-8.45, -5.32, 34.38], [-1.54, 0.66, 32.68], [-8.45, -5.31, 30.97], [-5.69, -2.93, 54.59], [-4.31, -1.73, 52.88], [-5.69, -2.93, 51.18], [-4.31, -1.73, 47.86], [-5.69, -2.92, 46.15], [-4.31, -1.73, 44.45], [-5.69, -2.92, 41.12], [-4.31, -1.73, 39.41], [-5.69, -2.92, 37.7], [-4.31, -1.73, 34.38], [-5.69, -2.93, 32.68], [-4.3, -1.74, 30.97], [-4.65, 8.43, 54.59], [-3.28, 9.63, 52.88], [-4.66, 8.43, 51.18], [-3.28, 9.63, 47.86], [-4.66, 8.44, 46.15], [-3.28, 9.63, 44.45], [-4.66, 8.44, 41.12], [-3.28, 9.63, 39.41], [-4.66, 8.44, 37.7], [-3.27, 9.63, 34.38], [-4.65, 8.44, 32.69], [-3.28, 9.63, 30.98], [-9.83, 1.86, 54.59], [-8.45, 3.05, 52.88], [-9.83, 1.86, 51.18], [-8.45, 3.06, 47.86], [-9.84, 1.86, 46.15], [-8.45, 3.06, 44.45], [-9.83, 1.86, 41.12], [-8.45, 3.06, 39.41], [-9.83, 1.86, 37.7], [-8.45, 3.05, 34.38], [-9.83, 1.86, 32.68], [-8.44, 3.05, 30.97], [-8.8, 4.85, 54.59], [-7.42, 6.04, 52.88], [-8.8, 4.85, 51.18], [-7.42, 6.04, 47.86], [-8.8, 4.85, 46.15], [-7.42, 6.04, 44.45], [-8.8, 4.85, 41.12], [-7.42, 6.05, 39.41], [-8.8, 4.85, 37.7], [-7.42, 6.04, 34.39], [-8.79, 4.85, 32.68], [-7.4, 6.03, 30.98], [-5.69, 5.44, 54.59], [-4.31, 6.64, 52.88], [-5.69, 5.44, 51.18], [-4.31, 6.64, 47.86], [-5.69, 5.45, 46.15], [-4.31, 6.64, 44.45], [-5.69, 5.45, 41.12], [-4.31, 6.64, 39.41], [-5.69, 5.45, 37.7], [-4.31, 6.65, 34.4], [-5.69, 5.44, 32.71], [-4.31, 6.63, 31.01]], "relaxed_positions_A": [[-4.14, 7.18, 6.85], [-6.21, -1.2, 8.38], [-4.14, -2.39, 10.22], [-6.21, -3.59, 11.89], [-6.21, -1.2, 13.68], [-4.14, -2.39, 15.39], [-6.21, -3.59, 17.15], [-6.21, -1.2, 18.91], [-4.14, -2.39, 20.63], [-4.14, 0.0, 22.42], [-6.22, -1.19, 24.1], [-4.14, -2.38, 25.94], [-8.27, -0.0, 27.46], [-4.14, 0.0, 6.85], [-8.28, 2.39, 8.38], [-6.21, 1.2, 10.22], [-8.28, 0.0, 11.89], [-8.28, 2.39, 13.68], [-6.21, 1.2, 15.39], [-8.28, 0.0, 17.15], [-8.28, 2.39, 18.91], [-6.21, 1.2, 20.63], [-6.21, 3.59, 22.42], [-8.28, 2.4, 24.1], [-6.23, 1.18, 25.94], [-8.28, -7.17, 27.47], [-10.35, 3.59, 6.85], [-4.14, 2.39, 8.38], [-2.07, 1.2, 10.22], [-4.14, 0.0, 11.89], [-4.14, 2.39, 13.68], [-2.07, 1.2, 15.39], [-4.14, 0.0, 17.15], [-4.14, 2.39, 18.91], [-2.07, 1.2, 20.63], [-2.07, 3.59, 22.42], [-4.14, 2.4, 24.1], [-2.07, 1.2, 25.95], [-6.24, 3.59, 27.46], [-2.07, 3.59, 6.85], [-6.21, 5.98, 8.38], [-4.14, 4.78, 10.22], [-6.21, 3.59, 11.89], [-6.21, 5.98, 13.68], [-4.14, 4.78, 15.39], [-6.21, 3.59, 17.15], [-6.21, 5.98, 18.91], [-4.14, 4.78, 20.63], [-4.14, 7.17, 22.42], [-6.21, 5.98, 24.1], [-4.14, 4.78, 25.93], [-6.21, -3.57, 27.47], [-6.21, 3.59, 6.85], [-8.28, -4.78, 8.38], [-8.28, 4.78, 10.22], [-10.36, 3.59, 11.89], [-8.28, -4.78, 13.68], [-8.28, 4.78, 15.39], [0.0, 0.0, 17.15], [-8.28, -4.78, 18.91], [-8.28, 4.78, 20.63], [-6.21, -3.59, 22.42], [-8.29, -4.78, 24.09], [-8.28, 4.77, 25.95], [-2.07, 3.57, 27.45], [-6.21, -3.59, 6.85], [-2.07, 5.98, 8.38], [-8.28, -2.39, 10.22], [-2.07, 3.59, 11.89], [-2.07, 5.98, 13.68], [-8.28, -2.39, 15.39], [-2.07, 3.59, 17.15], [-2.07, 5.98, 18.91], [-8.28, -2.39, 20.63], [-8.28, 0.0, 22.42], [-2.08, 5.98, 24.1], [-8.26, -2.4, 25.94], [-4.13, 7.2, 27.45], [-8.28, 0.0, 6.85], [-2.07, -1.2, 8.38], [-2.07, 8.37, 10.22], [-4.14, 7.17, 11.89], [-2.07, -1.2, 13.68], [-2.07, 8.37, 15.39], [-4.14, 7.17, 17.15], [-2.07, -1.2, 18.91], [-2.07, 8.37, 20.63], [0.0, 0.0, 22.42], [-2.07, -1.2, 24.1], [-2.08, 8.37, 25.94], [-4.15, 0.0, 27.47], [-2.58, 6.04, 54.58], [-9.49, 0.06, 52.88], [-2.59, 6.04, 51.17], [-9.49, 0.06, 47.85], [-2.59, 6.04, 46.15], [-9.49, 0.07, 44.44], [-2.58, 6.04, 41.11], [-9.49, 0.07, 39.4], [-2.59, 6.04, 37.7], [-9.47, 0.07, 34.41], [-2.58, 6.05, 32.73], [-9.5, 0.06, 31.0], [-6.73, 2.45, 54.58], [-5.35, 3.65, 52.88], [-6.73, 2.45, 51.17], [-5.35, 3.65, 47.85], [-6.73, 2.46, 46.15], [-5.35, 3.65, 44.44], [-6.73, 2.46, 41.11], [-5.35, 3.65, 39.4], [-6.73, 2.46, 37.7], [-5.34, 3.64, 34.42], [-6.72, 2.46, 32.7], [-5.33, 3.66, 31.01], [-3.62, 3.05, 54.58], [-2.24, 4.25, 52.88], [-3.62, 3.05, 51.17], [-2.24, 4.25, 47.85], [-3.62, 3.06, 46.15], [-2.24, 4.25, 44.44], [-3.62, 3.06, 41.11], [-2.24, 4.25, 39.4], [-3.62, 3.06, 37.7], [-2.23, 4.25, 34.43], [-3.61, 3.05, 32.72], [-2.24, 4.26, 31.02], [-8.8, -3.52, 54.58], [-7.42, -2.33, 52.88], [-8.8, -3.53, 51.17], [-7.42, -2.33, 47.85], [-8.8, -3.52, 46.15], [-7.42, -2.33, 44.44], [-8.8, -3.52, 41.11], [-7.42, -2.33, 39.4], [-8.8, -3.52, 37.7], [-7.41, -2.32, 34.4], [-8.79, -3.52, 32.7], [-7.42, -2.33, 30.98], [-7.76, -0.54, 54.58], [-6.38, 0.66, 52.88], [-7.76, -0.54, 51.17], [-6.38, 0.66, 47.85], [-7.76, -0.53, 46.15], [-6.38, 0.66, 44.44], [-7.76, -0.53, 41.11], [-6.38, 0.66, 39.4], [-7.76, -0.53, 37.7], [-6.37, 0.66, 34.4], [-7.76, -0.53, 32.69], [-6.38, 0.67, 30.97], [-4.65, 0.06, 54.58], [-3.28, 1.26, 52.88], [-4.66, 0.06, 51.17], [-3.28, 1.26, 47.85], [-4.66, 0.07, 46.15], [-3.28, 1.26, 44.44], [-4.66, 0.07, 41.11], [-3.28, 1.26, 39.4], [-4.66, 0.07, 37.7], [-3.27, 1.25, 34.41], [-4.65, 0.06, 32.68], [-3.26, 1.27, 30.99], [-1.55, 0.66, 54.58], [-8.45, -5.32, 52.88], [-1.55, 0.66, 51.17], [-8.45, -5.32, 47.85], [-1.55, 0.66, 46.15], [-8.45, -5.32, 44.44], [-1.55, 0.66, 41.11], [-8.45, -5.32, 39.4], [-1.55, 0.66, 37.7], [-8.45, -5.32, 34.4], [-1.54, 0.66, 32.69], [-8.45, -5.31, 30.98], [-5.69, -2.93, 54.58], [-4.31, -1.73, 52.88], [-5.69, -2.93, 51.17], [-4.31, -1.73, 47.85], [-5.69, -2.92, 46.15], [-4.31, -1.73, 44.44], [-5.69, -2.92, 41.11], [-4.31, -1.73, 39.4], [-5.69, -2.92, 37.7], [-4.31, -1.73, 34.4], [-5.69, -2.93, 32.69], [-4.3, -1.74, 30.98], [-4.65, 8.43, 54.58], [-3.28, 9.63, 52.88], [-4.66, 8.43, 51.17], [-3.28, 9.63, 47.85], [-4.66, 8.44, 46.15], [-3.28, 9.63, 44.44], [-4.66, 8.44, 41.11], [-3.28, 9.63, 39.4], [-4.66, 8.44, 37.7], [-3.27, 9.63, 34.41], [-4.65, 8.43, 32.7], [-3.27, 9.62, 30.99], [-9.83, 1.86, 54.58], [-8.45, 3.05, 52.88], [-9.83, 1.86, 51.17], [-8.45, 3.05, 47.85], [-9.84, 1.86, 46.15], [-8.45, 3.05, 44.44], [-9.83, 1.86, 41.11], [-8.45, 3.05, 39.4], [-9.83, 1.86, 37.7], [-8.45, 3.06, 34.4], [-9.83, 1.86, 32.7], [-8.44, 3.05, 30.98], [-8.8, 4.85, 54.58], [-7.42, 6.04, 52.88], [-8.8, 4.85, 51.17], [-7.42, 6.04, 47.85], [-8.8, 4.85, 46.15], [-7.42, 6.04, 44.44], [-8.8, 4.85, 41.11], [-7.42, 6.04, 39.4], [-8.8, 4.85, 37.7], [-7.42, 6.05, 34.41], [-8.79, 4.85, 32.69], [-7.4, 6.03, 30.99], [-5.69, 5.44, 54.58], [-4.31, 6.64, 52.88], [-5.69, 5.44, 51.17], [-4.31, 6.64, 47.85], [-5.69, 5.45, 46.15], [-4.31, 6.64, 44.44], [-5.69, 5.45, 41.11], [-4.31, 6.64, 39.4], [-5.69, 5.45, 37.7], [-4.31, 6.65, 34.43], [-5.69, 5.44, 32.72], [-4.3, 6.63, 31.02]], "largest_force_eV_per_A": 0.025}, "notes_on_the_results": {"warnings": ["Spin–orbit coupling may close or invert Ge₄As₂Te₇'s gap, so its edges may be out by a few tenths of an eV.", "In the slab of MoSe₂, the elements' potentials have shifted from the bulk's by amounts that differ by 0.28 eV, and their mean places its edges.", "The comparison with measurements had no search of the whole zone, and took every spin–orbit shift from r²SCAN, so it doesn't test how the edges of Ge₄As₂Te₇ are found here."]}, "run_times": ["structure search with the learned potential PET-MAD and D3 (235 atoms): 264 s on 16 vCPUs (AMD EPYC).", "r²SCAN+rVV10 potentials and edges of a bulk crystal in our DFT code, 2 runs (6 to 13 atoms): 5 to 8 s each on 16 vCPUs (AMD EPYC).", "HSE06 band edges of a bulk crystal in our DFT code, 2 runs (6 to 13 atoms): 9 to 43 s each on 16 vCPUs (AMD EPYC).", "r²SCAN+rVV10 relaxation of a slab in our DFT code, 3 runs (91 to 235 atoms): 106 to 1,229 s each on 16 vCPUs (AMD EPYC, Intel Xeon).", "r²SCAN+rVV10 single point of a slab in our DFT code, 3 runs (91 to 235 atoms): 33 to 440 s each on 16 vCPUs (AMD EPYC, Intel Xeon).", "HSE06 band edges of Ge₄As₂Te₇, at listed points and over the zone, in our DFT code (13 atoms): 103 s on 16 vCPUs (AMD EPYC).", "HSE06 band edges of Ge₄As₂Te₇ over the zone, without and with spin–orbit coupling, each started from r²SCAN, in our DFT code (13 atoms): 436 s on 16 vCPUs (Intel Xeon).", "HSE06 band edges of MoSe₂, at listed points and over the zone, in our DFT code (6 atoms): 13 s on 16 vCPUs (AMD EPYC)."]}